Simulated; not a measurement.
{"material": "C2/c Ta₂O₅(100) on C2/c Nb₂O₅(100)", "family": "junctions of semiconductors and insulators", "design": {"substrate": "Nb2O5", "film": "Ta2O5", "fit": 1}, "method": "One abrupt interface between two stoichiometric slabs in vacuum, at 0 K, with the film strained to the substrate. Indices are on the axes of each space group's standard setting. Each crystal was relaxed beforehand in r²SCAN+rVV10 in VASP. The learned potential PET-MAD ranked its faces and endings, and with D3 chose the arrangement, and but for magnetic metals and some other magnets set the film's thinning and inner displacements and each slab's far face, which DFT holds as they are. r²SCAN+rVV10 in our DFT code (PAW, 480 eV, dipole correction) relaxed up to 6 Å on each side of the interface, and the same atoms of each slab alone, for up to three pairs of endings. The values are those of the pair with the highest work of separation less the cost of its two cuts, which is the potential's less what the bare slabs gain in DFT. Band edges are those of the unstrained bulk crystals in HSE06, plus any spin–orbit shift from r²SCAN in VASP, lined up by the atoms' potentials in each slab's middle, and followed to the interface along any field there.", "check_against_measurements": {"summary": "The valence offsets were compared with published measurements on 103 pairs, whatever face was measured, and the conduction offsets on 40, many of them derived from measured gaps. They were 0.91 and 0.93 eV off (root mean square). Half of the valence offsets were within 0.38 eV, but 19 missed by over 1 eV, and the worst by 3.9 eV. Sorted afterwards, those with a face that is said to be made neutral by a partly filled plane, or with a warning of a field, did no better than predicting no change, and those with a gap of over 6 eV were about 1.2 eV off. The work and the dipole are unchecked. About a fifth of the library was added after this comparison: most of its magnets, ordered alloys and semimetals, every crystal of over 24 atoms, and those with Pr, Nd or a noble gas.", "properties": {"valence offset": {"bar": "missed, with a mean error in a change of 0.92 eV, against a bar of 0.35 and 1.76 for predicting no change", "least_change_taken_as_resolved": "0.95 eV"}, "conduction offset": {"bar": "missed, with a mean error in a change of 0.70 eV, against a bar of 0.35 and 1.42 for predicting no change", "least_change_taken_as_resolved": "0.95 eV"}}}, "known_limit": "Our DFT code often warns that a k-mesh, which is shifted off Γ, lacks the crystal's symmetry. For 107 bulk crystals with that warning, the HSE06 gaps were within 0.1 eV of VASP's. Its effect on the slabs is untested.", "warnings": ["This is the B form of Ta₂O₅, which is made under pressure, and not the form of usual films.", "Nothing tests how far the two crystals would react in time, or whether this interface could be grown. Other faces, endings or oxygen contents can give very different values."], "substrate": {"formula": "Nb2O5", "space_group": "C2/c", "lattice_lengths_A": [12.77, 4.868, 5.545], "face": "(100)", "cells_in_the_ending": 1, "outer_planes_before_relaxing": "O₂, Nb₂ at 0.8 Å, O₂ at 1.2 Å, O₂ at 2.5 Å", "on_the_relaxed_bare_face": "each element's outermost atom lies at a depth of 0.0 Å for O and 0.8 Å for Nb", "hse06_gap_eV": 4.11, "r2scan_rvv10_gap_without_spin_orbit_coupling_eV": 3.09, "spin_orbit_coupling_included": true, "bare_ionisation_energy_eV": 8.83, "bare_electron_affinity_eV": 4.72}, "film": {"formula": "Ta2O5", "space_group": "C2/c", "lattice_lengths_A": [12.798, 4.838, 5.511], "face": "(100)", "cells_in_the_ending": 1, "outer_planes_before_relaxing": "O₂, Ta₂ at 0.8 Å, O₂ at 1.2 Å, O₂ at 2.5 Å", "on_the_relaxed_bare_face": "each element's outermost atom lies at a depth of 0.0 Å for O and 0.8 Å for Ta", "note": "The lattice lengths are the unstrained crystal's, and the bare levels the strained film's.", "hse06_gap_eV": 4.69, "r2scan_rvv10_gap_without_spin_orbit_coupling_eV": 3.68, "spin_orbit_coupling_included": true, "bare_ionisation_energy_eV": 8.85, "bare_electron_affinity_eV": 4.17}, "fit": "1 cell of Ta₂O₅(100) on 1 of Nb₂O₅(100), with [010] along [010], in 27.0 Å² and 84 atoms; the film is strained by +0.6% and +0.6% in the plane and −0.6% along its normal", "values": {"valence_offset_eV": 0.11, "conduction_offset_eV": 0.69, "work_of_separation_J_per_m2": 2.45, "shortest_distance_across_A": 2.1, "interface_dipole_eV": 0.13, "alignment": "between types I and II, as the two valence edges are nearly level"}, "standard_errors": {}, "definitions": {"valence_offset_eV": "The film's valence edge less the substrate's.", "conduction_offset_eV": "The film's conduction edge less the substrate's.", "work_of_separation_J_per_m2": "The energy to part the interface into two relaxed slabs, with the film still strained.", "shortest_distance_across_A": "The shortest distance between an atom of the substrate and one of the film.", "interface_dipole_eV": "How far joining raises the film's levels against the substrate's, from where a common vacuum level puts them."}, "search": ["the learned potential PET-MAD, with D3's dispersion, relaxed 32 placings, and has a work of separation of 2.24 J/m² for this one", "Nb₂O₅ ends, before relaxing and in one cell of its face, in O₂, Nb₂ at 0.8 Å, O₂ at 1.2 Å, O₂ at 2.5 Å", "Ta₂O₅ ends, before relaxing and in one cell of its face, in O₂, Ta₂ at 0.8 Å, O₂ at 1.2 Å, O₂ at 2.5 Å"], "other_endings": [], "bonding": "shortest distance across 2.10 Å (Ta–O, the film's atom first); contacts within 1.17 times their covalent radii and 0.7 Å of both atoms' shortest: Ta–O 7.4 per nm² at 2.10 Å, O–Nb 7.4 per nm² at 2.12–2.13 Å", "structure": {"cell_A": [[4.868, 0.0, 0.0], [0.0, 5.545, 0.0], [0.0, 0.0, 50.4]], "symbols": "O O Nb Nb O O O O O O Nb Nb O O O O Nb Nb O O O O O O Nb Nb O O O O Nb Nb O O O O O O Nb Nb O O O O Ta Ta O O O O O O Ta Ta O O O O Ta Ta O O O O O O Ta Ta O O O O Ta Ta O O O O O O Ta Ta O O", "substrate_atoms": 42, "positions_from_the_learned_potential_A": [[0.14, 5.12, 7.19], [4.73, 2.35, 7.18], [1.08, 3.54, 7.98], [3.78, 0.77, 7.98], [2.33, 2.12, 7.97], [2.54, 4.9, 7.97], [4.35, 0.87, 9.77], [0.51, 3.64, 9.78], [2.71, 2.78, 11.11], [2.15, 0.01, 11.11], [3.68, 1.32, 11.51], [1.18, 4.09, 11.51], [4.52, 4.97, 12.32], [0.35, 2.2, 12.32], [2.79, 1.14, 13.41], [2.08, 3.91, 13.41], [3.61, 4.81, 14.23], [1.26, 2.03, 14.23], [4.59, 3.34, 14.61], [0.28, 0.57, 14.61], [1.95, 2.5, 15.95], [2.92, 5.27, 15.95], [0.28, 4.43, 17.29], [4.59, 1.66, 17.29], [1.26, 2.97, 17.67], [3.61, 0.19, 17.67], [2.08, 1.09, 18.48], [2.79, 3.86, 18.48], [0.35, 2.8, 19.57], [4.51, 0.03, 19.57], [1.18, 0.91, 20.39], [3.69, 3.68, 20.39], [2.14, 4.99, 20.77], [2.72, 2.22, 20.77], [4.36, 4.16, 22.12], [0.5, 1.39, 22.12], [2.72, 0.55, 23.45], [2.15, 3.32, 23.45], [3.69, 4.63, 23.84], [1.19, 1.85, 23.84], [4.51, 2.73, 24.65], [0.36, 5.5, 24.65], [2.54, 4.79, 43.22], [2.33, 2.02, 43.22], [3.53, 0.72, 42.42], [1.34, 3.49, 42.43], [4.77, 2.22, 42.43], [0.1, 4.99, 42.43], [1.92, 3.42, 40.63], [2.95, 0.65, 40.62], [0.28, 1.54, 39.29], [4.6, 4.31, 39.29], [1.23, 3.06, 38.89], [3.65, 0.28, 38.89], [2.09, 4.87, 38.09], [2.78, 2.1, 38.09], [0.35, 3.19, 36.99], [4.53, 0.42, 36.99], [1.2, 5.02, 36.18], [3.68, 2.25, 36.18], [2.19, 0.97, 35.79], [2.69, 3.74, 35.79], [4.4, 1.85, 34.46], [0.48, 4.62, 34.46], [2.69, 5.5, 33.12], [2.18, 2.73, 33.12], [3.68, 1.45, 32.73], [1.2, 4.22, 32.73], [4.53, 3.28, 31.92], [0.35, 0.51, 31.92], [2.78, 1.59, 30.82], [2.09, 4.36, 30.82], [3.64, 3.41, 30.01], [1.24, 0.63, 30.01], [4.6, 4.93, 29.63], [0.28, 2.16, 29.63], [1.94, 0.25, 28.29], [2.93, 3.01, 28.29], [0.28, 3.87, 26.94], [4.59, 1.09, 26.94], [1.23, 5.39, 26.55], [3.64, 2.62, 26.55], [2.09, 1.66, 25.75], [2.78, 4.43, 25.76]], "relaxed_positions_A": [[0.14, 5.12, 7.19], [4.73, 2.35, 7.18], [1.08, 3.54, 7.98], [3.78, 0.77, 7.98], [2.33, 2.12, 7.97], [2.54, 4.9, 7.97], [4.35, 0.87, 9.77], [0.51, 3.64, 9.78], [2.71, 2.78, 11.11], [2.15, 0.01, 11.11], [3.68, 1.32, 11.51], [1.18, 4.09, 11.51], [4.52, 4.97, 12.32], [0.35, 2.2, 12.32], [2.79, 1.14, 13.41], [2.08, 3.91, 13.41], [3.61, 4.81, 14.23], [1.26, 2.03, 14.23], [4.59, 3.34, 14.61], [0.28, 0.57, 14.61], [1.95, 2.5, 15.95], [2.92, 5.27, 15.95], [0.28, 4.43, 17.29], [4.59, 1.66, 17.29], [1.26, 2.97, 17.67], [3.61, 0.19, 17.67], [2.08, 1.09, 18.48], [2.79, 3.86, 18.48], [0.35, 2.8, 19.58], [4.51, 0.03, 19.58], [1.17, 0.92, 20.39], [3.69, 3.69, 20.39], [2.15, 5.0, 20.78], [2.71, 2.23, 20.78], [4.38, 4.16, 22.11], [0.49, 1.39, 22.11], [2.72, 0.55, 23.45], [2.15, 3.33, 23.45], [3.69, 4.64, 23.83], [1.18, 1.86, 23.83], [4.51, 2.74, 24.64], [0.36, 5.52, 24.64], [2.54, 4.78, 43.22], [2.33, 2.01, 43.22], [3.52, 0.71, 42.42], [1.34, 3.48, 42.43], [4.76, 2.21, 42.43], [0.1, 4.98, 42.43], [1.92, 3.41, 40.63], [2.95, 0.64, 40.62], [0.27, 1.53, 39.29], [4.6, 4.31, 39.29], [1.23, 3.05, 38.89], [3.65, 0.27, 38.89], [2.09, 4.87, 38.09], [2.78, 2.09, 38.09], [0.35, 3.19, 36.99], [4.53, 0.41, 36.99], [1.2, 5.01, 36.18], [3.68, 2.24, 36.18], [2.19, 0.96, 35.79], [2.69, 3.73, 35.79], [4.4, 1.84, 34.45], [0.47, 4.61, 34.46], [2.69, 5.49, 33.12], [2.18, 2.72, 33.12], [3.68, 1.44, 32.73], [1.2, 4.21, 32.73], [4.53, 3.27, 31.92], [0.35, 0.5, 31.92], [2.78, 1.58, 30.82], [2.09, 4.35, 30.82], [3.64, 3.4, 30.01], [1.24, 0.62, 30.01], [4.6, 4.91, 29.63], [0.27, 2.14, 29.63], [1.95, 0.24, 28.28], [2.92, 3.01, 28.28], [0.27, 3.89, 26.93], [4.6, 1.12, 26.93], [1.24, 5.41, 26.55], [3.63, 2.64, 26.55], [2.09, 1.68, 25.75], [2.78, 4.45, 25.75]], "largest_force_eV_per_A": 0.066}, "run_times": ["structure search with the learned potential PET-MAD and D3 (84 atoms): 194 s on 16 vCPUs (AMD EPYC).", "r²SCAN+rVV10 potentials and edges of a bulk crystal in our DFT code, 2 runs (14 atoms): 8 to 9 s each on 16 vCPUs (Intel Xeon).", "HSE06 band edges of a bulk crystal in our DFT code, 2 runs (14 atoms): 10 to 19 s each on 16 vCPUs (AMD EPYC, Intel Xeon).", "r²SCAN+rVV10 relaxation of a slab in our DFT code, 3 runs (42 to 84 atoms): 33 to 139 s each on 16 vCPUs (AMD EPYC, Intel Xeon).", "r²SCAN+rVV10 single point of a slab in our DFT code, 3 runs (42 to 84 atoms): 17 to 61 s each on 16 vCPUs (AMD EPYC, Intel Xeon)."]}